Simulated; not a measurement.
{"series": "Adsorption of Hf(NMe2)4 on H-ended (100) faces", "what_changes": "the semiconductor", "about": "These values are gathered from the members' own records, and the series may have further members that aren't given here. A pair of members is compared in the methods that have both. The methods disagree on it if two put it in opposite orders, each by more than any stated margin, and it's otherwise too close to tell if one is within that margin. Signs are counted likewise. A percentage is null where the mean size is within the margin. Agreement between methods doesn't show that they're right.", "quantities": [{"quantity": "adsorption energy, in eV", "methods_and_checks": ["Plane-wave PAW DFT, with one adsorbate in a periodic slab's cell. A learned potential proposed the poses, r²SCAN+rVV10 relaxed the best, and the other functionals took its lowest structure, which they relaxed again on metals and left as it was elsewhere, so another form may be lower in them. Each value is for the lowest structure found in which the adsorbate stays whole, counted from the clean slab and the free adsorbate, and is negative for binding. A member that reacted in every start, or in effect in its lowest structure, is missing. Reactions weren't searched for and no barrier was calculated, so a member with no remark on a lower product may be only metastable too. Members can also differ in their cell, as each one's coverage shows, and unlike surfaces in their slab's thickness and in how fully they're ended."], "members": [{"member": "diamond(100)-(2×1), with one H on each dimer atom", "note": "1.0 per nm²; no bond to the surface; without the slab its periodic images attract it by 0.06 eV in r²SCAN+rVV10; its class is unchecked against measurements", "r²SCAN+rVV10": -0.72, "rev-vdW-DF2": -0.61, "RPBE-D3": -0.71, "HSE06-D3": -0.78, "ωB97M-V": -0.87}, {"member": "Si₀.₅Ge₀.₅(100)-(2×1), with one H on each dimer atom", "note": "0.8 per nm²; no bond to the surface; its class is unchecked against measurements", "r²SCAN+rVV10": -0.69, "rev-vdW-DF2": -0.62, "RPBE-D3": -0.64, "HSE06-D3": -0.83, "ωB97M-V": -0.81}, {"member": "Ge(100)-(2×1), with one H on each dimer atom", "note": "0.8 per nm²; no bond to the surface; its class is unchecked against measurements", "r²SCAN+rVV10": -0.7, "rev-vdW-DF2": -0.6, "RPBE-D3": -0.65, "HSE06-D3": -0.85, "ωB97M-V": -0.81}, {"member": "GaAs(100)-(2×2), ending in As dimers with one H each", "note": "0.8 per nm²; Hf bonded to the surface's As at 3.11 Å; its class is unchecked against measurements", "r²SCAN+rVV10": -0.9, "rev-vdW-DF2": -0.73, "RPBE-D3": -0.84, "HSE06-D3": -1.16, "ωB97M-V": -1.05}, {"member": "InP(100)-(2×2), ending in P dimers with one H each", "note": "0.7 per nm²; Hf bonded to the surface's P at 2.99 Å; its class is unchecked against measurements", "r²SCAN+rVV10": -1.02, "rev-vdW-DF2": -0.87, "RPBE-D3": -0.93, "HSE06-D3": -1.22, "ωB97M-V": -1.14}], "agreement": {"margin": 0.05, "all methods": {"on_each_member's_sign": {"agree": 5, "disagree": 0}, "on_each_pair's_order": {"agree": 7, "disagree": 1, "too_close_to_tell": 2}}, "rev-vdW-DF2 against r²SCAN+rVV10": {"on_each_member's_sign": {"agree": 5, "disagree": 0}, "on_each_pair's_order": {"agree": 7, "disagree": 0, "too_close_to_tell": 3}, "mean_difference": 0.12, "mean_absolute_difference_as_percent_of_the_mean_size": 14.9, "mean_absolute_difference_in_changes_between_members_as_percent_of_their_mean_size": 29.1}, "RPBE-D3 against r²SCAN+rVV10": {"on_each_member's_sign": {"agree": 5, "disagree": 0}, "on_each_pair's_order": {"agree": 7, "disagree": 0, "too_close_to_tell": 3}, "mean_difference": 0.052, "mean_absolute_difference_as_percent_of_the_mean_size": 6.5, "mean_absolute_difference_in_changes_between_members_as_percent_of_their_mean_size": 19.8}, "HSE06-D3 against r²SCAN+rVV10": {"on_each_member's_sign": {"agree": 5, "disagree": 0}, "on_each_pair's_order": {"agree": 7, "disagree": 0, "too_close_to_tell": 3}, "mean_difference": -0.162, "mean_absolute_difference_as_percent_of_the_mean_size": 20.1, "mean_absolute_difference_in_changes_between_members_as_percent_of_their_mean_size": 53.5}, "ωB97M-V against r²SCAN+rVV10": {"on_each_member's_sign": {"agree": 5, "disagree": 0}, "on_each_pair's_order": {"agree": 7, "disagree": 0, "too_close_to_tell": 3}, "mean_difference": -0.13, "mean_absolute_difference_as_percent_of_the_mean_size": 16.1, "mean_absolute_difference_in_changes_between_members_as_percent_of_their_mean_size": 12.8}}}]}